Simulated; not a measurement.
{"title": "Sn dissolved in ordered TiAlN₂", "series": ["Guests in ordered TiAlN₂, between the sites", "Guests in ordered TiAlN₂, on the Al site", "Guests in ordered TiAlN₂, on the N site", "Guests in ordered TiAlN₂, on the Ti site", "Sn in conducting nitrides, between the sites", "Sn in conducting nitrides, on a metal's site", "Sn in conducting nitrides, on a non-metal's site"], "method": "Plane-wave PAW DFT in our DFT code, in a neutral periodic cell of the ideal crystal, of fixed size, at 0 K, with no zero-point energy or spin–orbit coupling. The learned potential PET-OMat-S 1.0 proposed starting structures, and gives none of the values. r²SCAN relaxed them with quicker settings: a 2×2×2 k-mesh, a smearing of 0.2 eV, coarser grids, larger cores for a host's late metals, and plane waves that fade out around 390 eV. r²SCAN's energies are single points at those structures, on a 6×6×6 mesh (interpolated from a coarser one) with that cutoff at 510 eV and a search for lower electronic and magnetic states, and are extrapolated from a smearing of 0.1 eV to none. PBEsol, RPBE and optB86b-vdW gave single points on the coarse mesh, with spin only where r²SCAN has moments and with those structures stretched to each one's own lattice, and take r²SCAN's correction for the mesh.", "definitions": "A solution energy is that of putting one guest atom in the crystal, and is positive where that costs energy. The guest comes from white (β) Sn. A removed host atom joins its own pure element (hexagonal close-packed Ti; face-centred cubic Al; N₂ gas), so energies for different sites aren't for one equilibrium. A relaxation volume is by how much the defect would swell the crystal at a fixed shape (which the bulk modulus also assumes), from the cell's pressure. The strain energy is roughly what that swelling would take off the solution energy, and hasn't been taken off.", "known_errors": "These solution energies haven't been checked against measurements. In tests, a final mesh 1.6 times as dense moved 9 solution energies by 0.03 eV on average (0.9% of their size, and 0.06 eV at most). Cells of twice the size moved 15 solution energies by 0.05 eV on average (1.4% of their size, and 0.19 eV at most). VASP in our DFT code's place moved 9 solution energies by 0.01 eV on average (0.3% of their size, and 0.03 eV at most).", "doubts": ["Some of these results are doubtful; see the notes after them."], "host": {"name": "ordered TiAlN₂", "structure": "rock salt with its two metals in the γ-LiFeO₂ order, as a model of the random alloy", "space_group": "I4_1/amd (141)", "r²SCAN lattice constants, Å": [4.155, 4.155, 8.316], "r²SCAN bulk modulus, GPa": 278, "supercell": "128 sites, at least 11.75 Å from their images", "formation energy, eV per atom": {"r²SCAN": -1.56, "PBEsol": -1.51, "RPBE": -1.14, "optB86b-vdW": -1.54}, "r²SCAN mean Bader charges, e": {"Ti": 1.85, "Al": 2.54, "N": -2.19}}, "sites": {"on the Ti site": {"solution energy, eV": {"against pure Ti": {"r²SCAN": 6.37, "PBEsol": 6.26, "RPBE": 6.09, "optB86b-vdW": 6.35}}, "agreement": "r²SCAN, PBEsol, RPBE and optB86b-vdW put it from 6.09 to 6.37 eV, a spread of 4% of r²SCAN's value.", "in r²SCAN": {"guest's nearest atoms' distances, Å": {"N": [2.1, 2.1, 2.1, 2.1, 2.18, 2.18]}, "guest's Bader charge, e": 2.27, "guest's Bader volume, Å³": 9.4, "guest's moment, μB": 0.01, "relaxation volume, Å³": 6.5, "those distances in the perfect crystal, Å": {"N": [2.08, 2.08, 2.08, 2.08, 2.18, 2.18]}, "guest's distance from the site, Å": 0.0, "largest move of a host atom, Å": 0.11, "strain energy of the fixed cell, eV": 0.03, "atoms around the guest (x y z from it, Å)": "N 0.00 -2.10 -0.10; N 0.00 2.10 -0.10; N 2.10 0.00 0.10; N -2.10 0.00 0.10; N 0.00 0.00 -2.18; N 0.00 0.00 2.18; Al -2.10 0.00 2.10; Al 2.10 0.00 2.10; Al 0.00 -2.10 -2.09; Al 0.00 2.10 -2.09; Al 2.10 -2.10 0.00; Al 2.10 2.10 0.00; Al -2.10 2.10 0.00; Al -2.10 -2.10 0.00; Ti 0.00 2.15 2.15; Ti 0.00 -2.15 2.15; Ti -2.15 0.00 -2.15; Ti 2.15 0.00 -2.15"}}, "on the Al site": {"solution energy, eV": {"against pure Al": {"r²SCAN": 5.62, "PBEsol": 5.42, "RPBE": 5.35, "optB86b-vdW": 5.58}}, "agreement": "r²SCAN, PBEsol, RPBE and optB86b-vdW put it from 5.35 to 5.62 eV, a spread of 5% of r²SCAN's value.", "in r²SCAN": {"guest's nearest atoms' distances, Å": {"N": [2.07, 2.07, 2.16, 2.16, 2.16, 2.16]}, "guest's Bader charge, e": 2.25, "guest's Bader volume, Å³": 9.4, "guest's moment, μB": 0.0, "relaxation volume, Å³": 8.8, "those distances in the perfect crystal, Å": {"N": [1.98, 1.98, 2.08, 2.08, 2.08, 2.08]}, "guest's distance from the site, Å": 0.0, "largest move of a host atom, Å": 0.09, "strain energy of the fixed cell, eV": 0.06, "atoms around the guest (x y z from it, Å)": "N 0.00 0.00 2.07; N 0.00 0.00 -2.07; N 0.00 2.16 0.12; N -2.16 0.00 -0.12; N 2.16 0.00 -0.12; N 0.00 -2.16 0.12; Al 0.00 2.12 2.11; Al 0.00 -2.12 2.11; Al 2.12 0.00 -2.11; Al -2.12 0.00 -2.11; Ti 2.12 2.12 0.00; Ti 2.12 -2.12 0.00; Ti -2.12 -2.12 0.00; Ti -2.12 2.12 0.00; Ti 0.00 2.12 -2.13; Ti 0.00 -2.12 -2.13; Ti 2.12 0.00 2.13; Ti -2.12 0.00 2.13"}}, "on the N site": {"solution energy, eV": {"against pure N": {"r²SCAN": 13.98, "PBEsol": 13.17, "RPBE": 12.27, "optB86b-vdW": 13.22}}, "agreement": "r²SCAN, PBEsol, RPBE and optB86b-vdW put it from 12.27 to 13.98 eV, a spread of 12% of r²SCAN's value.", "in r²SCAN": {"guest's nearest atoms' distances, Å": {"Al": [2.3, 2.36, 2.36], "Ti": [2.35, 2.35, 2.39], "N": [2.91, 2.92, 2.99]}, "guest's Bader charge, e": -1.58, "guest's Bader volume, Å³": 20.7, "guest's moment, μB": 0.0, "relaxation volume, Å³": 25.1, "those distances in the perfect crystal, Å": {"Al": [1.98, 2.08, 2.08], "Ti": [2.08, 2.08, 2.18]}, "guest's distance from the site, Å": 0.03, "largest move of a host atom, Å": 0.3, "strain energy of the fixed cell, eV": 0.47, "atoms around the guest (x y z from it, Å)": "Al 0.00 0.02 2.30; Ti -2.35 0.01 -0.12; Ti 2.35 0.01 -0.11; Al 0.00 -2.36 -0.09; Al 0.00 2.36 -0.09; Ti 0.00 0.01 -2.39; N 0.00 -2.16 1.96; N 0.00 2.16 1.96; N 0.00 -2.12 -2.12; N 0.00 2.12 -2.11; N -2.16 -2.12 -0.18; N 2.16 -2.11 -0.18; N -2.14 0.01 2.15; N 2.14 0.01 2.15; N -2.16 2.12 -0.18; N 2.16 2.12 -0.18; N -2.10 0.01 -2.29; N 2.11 0.01 -2.29"}}, "added, as an interstitial": {"solution energy, eV": {"r²SCAN": 14.62, "PBEsol": 14.0, "RPBE": 13.58, "optB86b-vdW": 14.0}, "agreement": "r²SCAN, PBEsol, RPBE and optB86b-vdW put it from 13.58 to 14.62 eV, a spread of 7% of r²SCAN's value.", "in r²SCAN": {"form": "The guest is on a site of Al, 0.03 Å from its centre. An atom of Al (3.4 Å from the guest) lies off the sites, 1.78 Å from an atom of N.", "guest's nearest atoms' distances, Å": {"N": [2.08, 2.1, 2.15, 2.16, 2.16, 2.18]}, "guest's Bader charge, e": 2.23, "guest's Bader volume, Å³": 9.6, "guest's moment, μB": 0.0, "relaxation volume, Å³": 29.5, "atoms around the guest (x y z from it, Å)": "N 0.01 0.00 -2.08; N 0.05 -0.11 2.10; N -2.15 0.00 -0.14; N 0.01 -2.16 0.09; N -0.01 2.16 0.10; N 2.17 0.01 -0.19; Al -2.10 -0.02 -2.13; Ti 0.01 2.10 -2.12; Ti 2.37 -0.25 1.82; Ti -2.11 -2.13 -0.02; Al 0.00 -2.16 2.08; Ti -2.16 -0.04 2.10; Ti 2.14 2.12 -0.04; Ti 2.15 -2.12 -0.02; Al 2.13 -0.01 -2.15; Ti -2.16 2.11 -0.09; Ti 0.00 -2.12 -2.16; Al -0.38 2.44 1.92; Al 1.05 1.05 3.09", "strain energy of the fixed cell, eV": 0.66}}}, "notes_on_the_results": {"doubts": ["With the quicker settings r²SCAN also found a structure 0.39 eV under the lowest interstitial, in which the defect has come apart or disordered the host. It isn't counted."]}, "run_times": ["r²SCAN relaxation of the perfect supercell, in our DFT code (128 atoms): 61 s on 16 vCPUs (AMD EPYC).", "r²SCAN single points at the full cutoff, on the fine mesh with a search for lower electronic states, and on the coarse mesh, in our DFT code, 8 runs (128 to 129 atoms): 960 to 3,518 s each on 16 vCPUs (AMD EPYC, Intel Xeon).", "single points in PBEsol, RPBE, optB86b-vdW, in our DFT code, 5 runs (128 to 129 atoms): 77 to 640 s each on 8 vCPUs (AMD EPYC, Intel Xeon).", "relaxations of a reference crystal or molecule in each functional, in our DFT code, 10 runs (1 to 8 atoms): 6 to 107 s each on 8 vCPUs (AMD EPYC, Intel Xeon).", "a search for single sites' forms with the learned potential PET-OMat-S 1.0, which only proposes structures, 3 runs (128 atoms): 55 to 69 s each on 4 vCPUs (Intel Xeon).", "r²SCAN relaxations of one site, in our DFT code, 3 runs (128 atoms): 44 to 100 s each on 8 vCPUs (AMD EPYC).", "a search for forms and paths with the learned potential PET-OMat-S 1.0, which only proposes structures, 2 runs (129 atoms): 1,668 to 2,808 s each on 8 vCPUs (AMD EPYC).", "a stretch of the search for the lowest path, which is many r²SCAN relaxations and elastic bands, in our DFT code, 4 runs (129 atoms): 2,594 to 2,940 s each on 16 vCPUs (AMD EPYC, Intel Xeon)."]}